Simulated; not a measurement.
{"series": "Pairs of Cd on a site of Ga with a defect on a site of Ga in zinc-blende GaP, at the charge -2", "what_changes": "the partner", "about": "These values are gathered from the members' own records, and the series may have further members that aren't given here. A pair of members is compared in the methods that have both. The methods disagree on it if two put it in opposite orders, each by more than any stated margin, and it's otherwise too close to tell if one is within that margin. Signs are counted likewise. A percentage is null where the mean size is within the margin. Agreement between methods doesn't show that they're right.", "quantities": [{"quantity": "the relaxation volume with the Fermi level tied to the valence band's edge, in Å³", "methods_and_checks": ["Plane-wave PAW DFT, from supercells' stresses, with each method on its own lattice. Against measurements, and as a share of their mean size, HSE06 missed the volumes of 12 dopants in Si, Ge, GaAs and diamond by 20% on average, the pressure shifts of 16 levels in Si, Ge, GaAs and InP by 19%, and the traceless dipoles of 6 defects in Si and diamond by 26%, with every clear sign right. Most of those levels' shifts are largely the band's own. No other host was checked, and so no oxide or nitride."], "members": [{"member": "Cd on a site of Ga", "note": "In the search this pair lay above its separated parts at every Fermi level, so it isn't bound, and would last only while they can't move.", "HSE06": 18.5, "DD-r²SCAN": 18.6, "r²SCAN": 18.4}, {"member": "Mg on a site of Ga", "note": "In the search this pair lay above its separated parts at every Fermi level, so it isn't bound, and would last only while they can't move.", "HSE06": 16.3, "DD-r²SCAN": 16.7, "r²SCAN": 16.5}, {"member": "Zn on a site of Ga", "note": "In the search this pair lay above its separated parts at every Fermi level, so it isn't bound, and would last only while they can't move.", "HSE06": 9.1, "DD-r²SCAN": 8.9, "r²SCAN": 8.3}, {"member": "a vacancy of Ga", "HSE06": -11.6, "DD-r²SCAN": -10.6, "r²SCAN": -11.0}], "agreement": {"margin": 0.7, "all methods": {"on_each_member's_sign": {"agree": 4, "disagree": 0}, "on_each_pair's_order": {"agree": 6, "disagree": 0}}, "DD-r²SCAN against HSE06": {"on_each_member's_sign": {"agree": 4, "disagree": 0}, "on_each_pair's_order": {"agree": 6, "disagree": 0}, "mean_difference": 0.325, "mean_absolute_difference_as_percent_of_the_mean_size": 3.1, "mean_absolute_difference_in_changes_between_members_as_percent_of_their_mean_size": 4.0}, "r²SCAN against HSE06": {"on_each_member's_sign": {"agree": 4, "disagree": 0}, "on_each_pair's_order": {"agree": 6, "disagree": 0}, "mean_difference": -0.025, "mean_absolute_difference_as_percent_of_the_mean_size": 3.1, "mean_absolute_difference_in_changes_between_members_as_percent_of_their_mean_size": 4.6}}}]}